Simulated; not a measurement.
{"what": "One Cl atom of 5 eV hits a free monolayer of h-BN, along the normal, as an ion from a plasma would", "aimed_at": "point 1 of an evenly scattered sequence", "series": "Other records change one of the energy, the projectile, the angle, the aim and the surface.", "method": "Born–Oppenheimer dynamics on r²SCAN forces from plane-wave PAW DFT in VASP, at a cutoff of 400 eV, with the PAW files B_GW, N_GW_new and Cl_h, the Γ point, Gaussian smearing of 0.08 eV and no dipole correction. Our script moved the atoms by velocity Verlet, with a varying time step. The slab was relaxed in r²SCAN, to forces of 0.01 eV/Å, and starts at rest, with no thermal or zero-point motion. The Cl arrives as a neutral atom with 5 eV far from the surface, and stands for an ion that has been neutralised on its way in. It starts spin-polarised, and the total spin is free to change. Atoms over 8.1 Å to the side of the first contact have a weak friction, which takes up what would have spread sideways, unless the projectile has touched them or they're off their sites. Spin-polarised states are tried as atoms come loose. They're also tried every 70 steps while a bond is broken. If a trial's state is lower, and the atom or group that gains the moment is loose, that gets the difference back as motion, having been pulled back by too high a state. Otherwise the difference is lost. Whatever comes clear of the slab is taken out of the cell, and its energy is corrected for the rest of its way by calculating it and the slab apart. The run ends 60 fs after the last atom had 1 eV or was on its way out, or at a limit of time or steps. It goes on for up to 510 fs after the hardest collision while a halogen, or a projectile heavier than He, is driven in and most of the energy is potential, since it may then rebound. If a bond has changed, or the slab has gained or lost an atom, it's then relaxed with its back held, which is a sudden quench. In the energy's account and the table of steps, what can't get away counts as it was when taken out.", "surface": "The sheet has the bulk crystal's lattice, and hangs free. The cell is B₇₅N₇₅, over 406 Å², and 0.0 Å thick.", "known_errors": "This is one trajectory, and no yield or mean. The first collision changes smoothly with the aim and the energy, but what leaves and what damage stays can change wholly with a shift of a few tenths of an Å, as a real surface's vibrations would bring. The surface is undamaged, where one under a plasma is soon disordered. The electrons stay in their ground state, so an ion's neutralisation energy and any heating of the electrons are left out. The usual cells' sizes and frictions were tested with the learned potential NEP89 and a ZBL repulsion, on 780 impacts of Ar at 25 to 75 eV on 13 surfaces, against cells of about 800 to 1,500 atoms, which for the amorphous ones were wider but no deeper. The projectile's fate was the same in 97%, and the energy that it kept differed by a mean 0.4% of the impact's. Where either cell lost an atom off its top, both lost as many in about 70%. The counts of broken bonds differed by 28% of their mean. The sheet has no substrate, which would stiffen it, and could catch or send back what passes through. This sort of impact hasn't been checked against measurements.", "doubts": ["Some of these results are doubtful; see the notes after them."], "depths": "Depths count down from the host's top, which is the highest atom of its own elements in the slab at rest, outside any loose molecule, and are negative above that. Bonds are judged by distance.", "first_atoms_near_the_line_of_flight_in_r²SCAN": [{"atom": "B", "depth_Å": 0.0, "off_the_line_by_Å": 0.71, "bonded_to": "3 N", "its_shortest_bond_Å": 1.44, "Bader_charge_e": 2.21}, {"atom": "N", "depth_Å": 0.0, "off_the_line_by_Å": 0.73, "bonded_to": "3 B", "its_shortest_bond_Å": 1.44, "Bader_charge_e": -2.22}, {"atom": "N", "depth_Å": 0.0, "off_the_line_by_Å": 1.88, "bonded_to": "3 B", "its_shortest_bond_Å": 1.44, "Bader_charge_e": -2.22}, {"atom": "B", "depth_Å": 0.0, "off_the_line_by_Å": 1.89, "bonded_to": "3 N", "its_shortest_bond_Å": 1.44, "Bader_charge_e": 2.22}], "outcome_in_r²SCAN": "The Cl is reflected, but lacks 0.12 eV along the normal to get away, and so would fall back, which wasn't followed. Nothing else leaves within 225 fs. No bond is left broken or new.", "the_trajectory_in_r²SCAN": {"fs": 225, "steps": 100, "the_projectile's_greatest_depth_Å": -1.44, "its_closest_approaches_Å": {"B": 1.66, "N": 1.9}, "what_came_clear": [{"what": "Cl", "through": "the top", "clear_after_fs": 166, "lacks_along_the_normal_to_get_away_eV": 0.12, "kinetic_energy_sideways_eV": 0.1, "cost_of_the_rest_of_its_way_when_taken_out_eV": 0.24}], "greatest_kinetic_energy_of_one_of_the_slab's_atoms_eV": {"B": {"in_the_trajectory": 0.62, "from_a_head-on_collision_of_two_free_atoms": 3.58}, "N": {"in_the_trajectory": 1.59, "from_a_head-on_collision_of_two_free_atoms": 4.06}}, "where_the_energy_is_at_the_end_eV": {"the_motion_of_all_that_left": 0.21, "the_motion_of_all_that_stayed": 2.13, "potential_energy": 2.11, "taken_up_by_friction": 0.53, "lost_in_changes_of_electronic_state": 0.0, "lost_by_the_total's_error": 0.02}, "some_steps": {"columns": ["fs", "the projectile's depth, Å", "its kinetic energy, eV", "its nearest atom, Å", "the slab's kinetic energy, eV", "the potential energy, eV"], "rows": [[1.3, -3.43, 5.26, "B 3.50", 0.0, -0.27], [13.0, -2.8, 5.37, "B 2.88", 0.01, -0.4], [24.7, -2.17, 5.02, "B 2.26", 0.03, -0.08], [40.2, -1.54, 0.95, "B 1.67", 1.33, 2.7], [82.1, -1.73, 0.44, "N 2.82", 2.77, 1.72], [124.0, -2.27, 0.31, "N 2.81", 2.42, 2.13], [165.9, -2.66, 0.21, "N 3.72", 1.97, 2.59], [207.8, null, null, null, 2.65, 1.75]]}}, "the_hardest_collision": {"about": "The step with the greatest force on the projectile, before anything had left. Its potential energy counts from the slab at rest and the projectile far away, and is a single point in each method on r²SCAN's structures.", "fs": 40.2, "depth_Å": -1.54, "nearest_atom": "B", "distance_Å": 1.67, "r²SCAN_force_eV_per_Å": 11.1, "the_projectile's_kinetic_energy_eV": 0.95, "potential_energy_eV": {"r²SCAN": 2.7, "r²SCAN+rVV10": 2.56, "PBEsol": 2.14, "RPBE": 3.07}, "the_methods'_spread": "0.93 eV, which is 19% of the impact's energy"}, "starting_structure": {"about": "36 atoms at and beneath the first contact, relaxed in r²SCAN. All places are in Cartesian Å, with x and y from the aim, and z from the host's top. The line of flight crosses x = y = 0 at z = 2.00.", "cell": [[18.754, -10.828, 0.0], [0.0, 21.655, 0.0], [0.0, 0.0, 14.0]], "r²SCAN_gap_on_these_k-points_eV": 5.44, "atoms": ["B 0.60 0.39 0.00", "N -0.65 -0.33 0.00", "N 1.85 -0.33 0.00", "B -0.65 -1.77 0.00", "N 0.60 1.84 0.00", "B -1.90 0.39 0.00", "B 1.85 -1.77 0.00", "N 0.60 -2.50 0.00", "B -0.65 2.56 0.00", "N -1.90 1.84 0.00", "B 3.10 0.39 0.00", "N -1.90 -2.50 0.00", "B 1.85 2.56 0.00", "N -3.15 -0.33 0.00", "N 3.10 1.84 0.00", "B -3.15 -1.77 0.00", "N 3.10 -2.50 0.00", "B 0.60 -3.94 0.00", "N -0.65 4.00 0.00", "B -3.15 2.56 0.00", "N 4.35 -0.33 0.00", "B -1.90 -3.94 0.00", "N 1.85 4.00 0.00", "B -4.40 0.39 0.00", "B 4.35 -1.77 0.00", "N -0.65 -4.66 0.00", "B 0.60 4.72 0.00", "N -4.40 1.84 0.00", "B 3.10 -3.94 0.00", "N 1.85 -4.66 0.00", "B 4.35 2.56 0.00", "N -4.40 -2.50 0.00", "B -1.90 4.72 0.00", "N -3.15 4.00 0.00", "B 5.60 0.39 0.00", "N -3.15 -4.66 0.00"]}, "notes_on_the_results": {"doubts": ["The Cl that was too slow to get away was taken out all the same, so the slab afterwards lacks it."]}, "run_times": ["r²SCAN relaxation in VASP (150 atoms): 1,069 s on 32 vCPUs (AMD EPYC).", "single points of a free atom or molecule in VASP, in several spin states (r²SCAN) (1 atoms): 28 s on 16 vCPUs (AMD EPYC).", "a leg of a r²SCAN trajectory in VASP, 5 runs (151 atoms): 641 to 8,187 s each on 32 vCPUs (AMD EPYC, Intel Xeon).", "single points in VASP (r²SCAN, r²SCAN+rVV10, PBEsol, RPBE), 2 runs (150 to 151 atoms): 364 to 716 s each on 32 vCPUs (Intel Xeon).", "single points of a free atom or molecule in VASP, in several spin states (r²SCAN, r²SCAN+rVV10, PBEsol, RPBE) (1 atoms): 68 s on 16 vCPUs (AMD EPYC).", "r²SCAN single point in VASP, with Bader's charges by critic2 (150 atoms): 297 s on 32 vCPUs (Intel Xeon)."]}